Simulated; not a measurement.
{"what": "One Cl atom of 25 eV hits Si(100)-(2×1), with one F on each dimer atom, along the normal, as an ion from a plasma would", "aimed_at": "point 1 of an evenly scattered sequence", "series": "Other records change one of the energy, the projectile, the angle, the aim and the surface.", "method": "Born–Oppenheimer dynamics on r²SCAN forces from plane-wave PAW DFT in VASP, at a cutoff of 400 eV, with the PAW files Si_GW, H_GW, F_GW_new and Cl_h, the Γ point, Gaussian smearing of 0.08 eV and no dipole correction. Our script moved the atoms by velocity Verlet, with a varying time step. The slab was relaxed in r²SCAN, to forces of 0.02 eV/Å, and starts at rest, with no thermal or zero-point motion. The Cl arrives as a neutral atom with 25 eV far from the surface, and stands for an ion that has been neutralised on its way in. It starts spin-polarised, and the total spin is free to change. The atoms at the slab's back are on weak springs, with friction and a mass of at least 16 daltons, so that they take up the shock as a deep solid would. Atoms over 6.1 Å to the side of the first contact have a weaker friction, which takes up what would have spread sideways, unless the projectile has touched them or they're off their sites. Spin-polarised states are tried as atoms come loose. They're also tried every 70 steps while a bond is broken. If a trial's state is lower, and the atom or group that gains the moment is loose, that gets the difference back as motion, having been pulled back by too high a state. Otherwise the difference is lost. Whatever comes clear of the slab is taken out of the cell, and its energy is corrected for the rest of its way by calculating it and the slab apart. The run ends 60 fs after the last atom had 1 eV or was on its way out, or at a limit of time or steps. It goes on for up to 510 fs after the hardest collision while a halogen, or a projectile heavier than He, is driven in and most of the energy is potential, since it may then rebound. If a bond has changed, an atom other than H is over 2 Å from its place, or the slab has gained or lost an atom, it's then relaxed with its back held, which is a sudden quench. Any fall to another spin state that VASP made by itself, between trials, counts in the total's error.", "surface": "The slab was cut from the bulk crystal, with 7 atomic layers and an H-capped back. The lowest 2 layers and their H are held. For this impact it was repeated sideways, to 2 times the area and thickened by 2.7 Å of its crystal. The cell is Si₁₄₄F₁₆H₃₂, over 236 Å², and 13.2 Å thick. Here only 64 atoms count as its back, and the rest are free.", "known_errors": "This is one trajectory, and no yield or mean. The first collision changes smoothly with the aim and the energy, but what leaves and what damage stays can change wholly with a shift of a few tenths of an Å, as a real surface's vibrations would bring. The surface is undamaged, where one under a plasma is soon disordered. The electrons stay in their ground state, so an ion's neutralisation energy and any heating of the electrons are left out. Along the part of its path that lies no more than 1 Å outside the slab, Lindhard and Scharff's formula puts the projectile's loss to them at 2.4 eV (10% of its energy), which is only a rough guide for so slow an atom. The usual cells' sizes and frictions were tested with the learned potential NEP89 and a ZBL repulsion, on 780 impacts of Ar at 25 to 75 eV on 13 surfaces, against cells of about 800 to 1,500 atoms, which for the amorphous ones were wider but no deeper. The projectile's fate was the same in 97%, and the energy that it kept differed by a mean 0.4% of the impact's. Where either cell lost an atom off its top, both lost as many in about 70%. The counts of broken bonds differed by 28% of their mean. This sort of impact hasn't been checked against measurements.", "depths": "Depths count down from the host's top, which is the highest atom of its own elements in the slab at rest, outside any loose molecule, and are negative above that. Bonds are judged by distance.", "first_atoms_near_the_line_of_flight_in_r²SCAN": [{"atom": "Si", "depth_Å": 2.46, "off_the_line_by_Å": 1.31, "bonded_to": "4 Si", "its_shortest_bond_Å": 2.37}, {"atom": "Si", "depth_Å": 3.85, "off_the_line_by_Å": 0.63, "bonded_to": "4 Si", "its_shortest_bond_Å": 2.37}, {"atom": "Si", "depth_Å": 5.28, "off_the_line_by_Å": 1.89, "bonded_to": "4 Si", "its_shortest_bond_Å": 2.34}, {"atom": "Si", "depth_Å": 8.01, "off_the_line_by_Å": 1.31, "bonded_to": "4 Si", "its_shortest_bond_Å": 2.34}], "outcome_in_r²SCAN": "The Cl stays, and once relaxed lies 2.7 Å beneath the host's top, bonded to 1 Si (2.13 Å). Nothing leaves within 377 fs. Once relaxed, atoms of the slab that have moved by over 1 Å: 1 Si (it began 3.8 Å beneath the host's top). The furthest move is 2.12 Å. Bonds between its remaining atoms that are broken: 2 Si–Si. New ones: 2 Si–Si (2.74 to 2.76 Å).", "the_trajectory_in_r²SCAN": {"fs": 377, "steps": 206, "the_projectile's_greatest_depth_Å": 4.48, "its_closest_approaches_Å": {"F": 2.14, "Si": 1.59}, "greatest_kinetic_energy_of_one_of_the_slab's_atoms_eV": {"Si": {"in_the_trajectory": 10.36, "from_a_head-on_collision_of_two_free_atoms": 24.66}, "F": {"in_the_trajectory": 0.39, "from_a_head-on_collision_of_two_free_atoms": 22.72}}, "where_the_energy_is_at_the_end_eV": {"the_motion_of_all_that_left": 0.0, "the_motion_of_all_that_stayed": 5.55, "potential_energy": 9.16, "taken_up_by_friction": 10.1, "lost_by_the_total's_error": 0.18}, "some_steps": {"columns": ["fs", "the projectile's depth, Å", "its kinetic energy, eV", "its nearest atom, Å", "the slab's kinetic energy, eV", "the potential energy, eV"], "rows": [[0.8, -3.98, 25.12, "F 3.23", 0.0, -0.12], [6.2, -3.35, 25.08, "F 2.78", 0.0, -0.07], [11.6, -2.72, 24.88, "F 2.41", 0.01, 0.12], [17.0, -2.09, 24.62, "F 2.18", 0.04, 0.36], [22.4, -1.46, 24.53, "F 2.15", 0.16, 0.35], [27.9, -0.83, 25.05, "F 2.34", 0.38, -0.38], [33.2, -0.2, 25.47, "Si 2.68", 0.56, -0.97], [38.6, 0.43, 24.39, "Si 2.38", 0.56, 0.1], [62.6, 2.52, 5.89, "Si 1.59", 8.13, 10.99], [125.6, 3.5, 0.8, "Si 2.41", 6.18, 16.24], [237.1, 4.06, 1.14, "Si 2.41", 6.48, 10.17], [343.9, 1.94, 0.15, "Si 2.21", 5.23, 10.04]]}}, "the_hardest_collision": {"about": "The step with the greatest force on the projectile, before anything had left. Its potential energy counts from the slab at rest and the projectile far away, and is a single point in each method on r²SCAN's structures. ", "fs": 62.6, "depth_Å": 2.52, "nearest_atom": "Si", "distance_Å": 1.59, "r²SCAN_force_eV_per_Å": 25.8, "the_projectile's_kinetic_energy_eV": 5.89, "potential_energy_eV": {"r²SCAN": 10.99, "r²SCAN+rVV10": 10.77, "PBEsol": 9.85, "RPBE": 11.54}, "the_methods'_spread": "1.69 eV, which is 7% of the impact's energy", "potential_energy_in_tests_eV": {"r²SCAN with a cutoff of 600 eV": 10.91, "r²SCAN with more k-points": 11.41}}, "afterwards": {"about": "The slab was relaxed in r²SCAN to forces of 0.03 eV/Å, which can leave a few tenths of an eV of strain. The lasting energy is that of this slab over the untouched slab's and the free projectile's. The other methods' are single points on r²SCAN's structures. One k-point couples the damage to its periodic images, so each method's value includes +0.51 eV, by which a shifted 2×2 mesh changes r²SCAN's on the same structures.", "lasting_energy_eV (negative is downhill)": {"r²SCAN": 3.08, "r²SCAN+rVV10": 2.9, "PBEsol": 2.01, "RPBE": 3.08}, "methods_on_its_sign": "they agree", "starting_places_with_no_like_atom_within_1_Å": "1 Si", "net_moment_before_and_after_μB": [0.0, 1.0], "the_projectile's_place": "-0.63 -0.51 -2.72", "the_furthest_moves_of_over_1_Å": ["Si from -0.51 -0.37 -3.85 to -0.48 -0.37 -5.96"]}, "starting_structure": {"about": "36 atoms at and beneath the first contact, relaxed in r²SCAN. All places are in Cartesian Å, with x and y from the aim, and z from the host's top. The line of flight crosses x = y = 0 at z = 3.50.", "cell": [[10.872, 10.872, 0.0], [-10.872, 10.872, 0.0], [0.0, 0.0, 27.2]], "r²SCAN_gap_on_these_k-points_eV": 1.16, "atoms": ["F -2.00 1.12 1.52", "F 0.72 3.84 1.52", "F -4.72 -1.60 1.52", "F 0.96 -1.85 1.51", "F 3.68 0.87 1.51", "F -1.75 -4.56 1.51", "Si 1.35 -2.23 0.00", "Si -2.38 1.50 0.00", "Si 4.07 0.49 0.00", "Si 0.34 4.22 0.00", "Si 3.06 -3.94 0.00", "Si -1.37 -4.94 0.00", "Si -4.09 3.21 0.00", "Si -5.09 -1.22 0.00", "Si -0.57 2.41 -1.19", "Si -3.29 -0.31 -1.19", "Si 4.87 -3.03 -1.19", "Si 2.26 -0.42 -1.20", "Si -0.45 -3.14 -1.20", "Si 4.98 2.30 -1.20", "Si 2.15 5.13 -1.20", "Si 0.85 1.00 -2.46", "Si -1.87 -1.72 -2.46", "Si 3.56 3.71 -2.46", "Si 3.57 -1.73 -2.67", "Si -1.87 3.71 -2.67", "Si 0.85 -4.44 -2.67", "Si -4.59 0.99 -2.67", "Si -0.51 -0.37 -3.85", "Si 2.21 2.35 -3.85", "Si -3.23 -3.08 -3.85", "Si 2.21 -3.08 -4.00", "Si -3.23 2.35 -4.00", "Si 0.83 -1.70 -5.28", "Si -1.84 0.97 -5.28", "Si 3.55 1.02 -5.28"]}, "run_times": ["r²SCAN relaxation in VASP (192 atoms): 1,748 s on 32 vCPUs (AMD EPYC).", "single points of a free atom or molecule in VASP, in several spin states (r²SCAN), 2 runs (1 atoms): 28 to 45 s each on 16 vCPUs (AMD EPYC).", "a leg of a r²SCAN trajectory in VASP, 10 runs (193 atoms): 4,191 to 8,297 s each on 32 vCPUs (AMD EPYC, Intel Xeon).", "r²SCAN relaxation in VASP, after an impact (193 atoms): 6,652 s on 32 vCPUs (AMD EPYC).", "single points in VASP (r²SCAN, r²SCAN+rVV10, PBEsol, RPBE), 3 runs (192 to 193 atoms): 603 to 1,233 s each on 32 vCPUs (AMD EPYC, Intel Xeon).", "single points of a free atom or molecule in VASP, in several spin states (r²SCAN, r²SCAN+rVV10, PBEsol, RPBE) (1 atoms): 68 s on 16 vCPUs (AMD EPYC).", "single point in VASP (r²SCAN), 5 runs (192 to 193 atoms): 310 to 1,384 s each on 32 vCPUs (AMD EPYC, Intel Xeon).", "r²SCAN single point in VASP, with Bader's charges by critic2 (192 atoms): 302 s on 32 vCPUs (Intel Xeon)."]}